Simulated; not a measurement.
{"material": "P4₂/mnm SnO₂(100) on Fd-3m MgAl₂O₄(110)", "family": "junctions of semiconductors and insulators", "design": {"substrate": "MgAl2O4", "film": "SnO2", "fit": 1}, "method": "One abrupt interface between two stoichiometric slabs in vacuum, at 0 K, with the film strained to the substrate. Each crystal was relaxed beforehand in r²SCAN+rVV10 in VASP. The learned potential PET-MAD ranked its faces and endings, and with D3 chose the arrangement, and but for a ferromagnet set the film's thinning and inner displacements and each slab's far face, which DFT holds as they are. r²SCAN+rVV10 in our DFT code (PAW, 480 eV, dipole correction) relaxed up to 6 Å on each side of the interface, and the same atoms of each slab alone, for up to three pairs of endings. The values are those of the pair with the highest work of separation less what its two cuts cost in the potential. Band edges are those of the unstrained bulk crystals in HSE06, plus any spin–orbit shift from r²SCAN in VASP, lined up by the atoms' potentials in each slab's middle, and followed to the interface along any field there.", "check_against_measurements": {"summary": "The valence offsets were compared with published measurements on 103 pairs, whatever face was measured, and the conduction offsets on 40, many of them derived from measured gaps. They were 0.91 and 0.93 eV off (root mean square). Half of the valence offsets were within 0.38 eV, but 19 missed by over 1 eV, and the worst by 3.9 eV. Sorted afterwards, those with a face that is said to be made neutral by a partly filled plane, or with a warning of a field, did no better than predicting no change, and those with a gap of over 6 eV were about 1.2 eV off. The work and the dipole are unchecked. About a fifth of the library was added after this comparison: most of its magnets, ordered alloys and semimetals, every crystal of over 24 atoms, and those with Pr, Nd or a noble gas.", "properties": {"valence offset": {"bar": "missed, with a mean error in a change of 0.92 eV, against a bar of 0.35 and 1.76 for predicting no change", "least_change_taken_as_resolved": "0.95 eV"}, "conduction offset": {"bar": "missed, with a mean error in a change of 0.70 eV, against a bar of 0.35 and 1.42 for predicting no change", "least_change_taken_as_resolved": "0.95 eV"}}}, "known_limit": "An outer plane is only partly filled on MgAl₂O₄(110) (which keeps AlO of a plane of Al₂O₂). Such a face's bare levels may be far from a real surface's, and so may the line-up where the crystals hardly bond. The comparison with measurements didn't count these among its partly filled polar planes. Our DFT code often warns that a k-mesh, which is shifted off Γ, lacks the crystal's symmetry. For 107 bulk crystals with that warning, the HSE06 gaps were within 0.1 eV of VASP's. Its effect on the slabs is untested.", "warnings": ["Nothing tests whether the two crystals would react, or whether this interface could be grown. Other faces, endings or oxygen contents can give very different values."], "caution": "Some of these results are doubtful; see the notes after them.", "substrate": {"formula": "MgAl2O4", "space_group": "Fd-3m", "lattice_lengths_A": [8.062, 8.062, 8.062], "face": "(110)", "cells_in_the_ending": 1, "outer_planes_before_relaxing": "AlO, O at 0.3 Å, Mg₂Al₂O₄ at 1.6 Å, Al₂O₂ at 2.9 Å", "hse06_gap_eV": 7.27, "spin_orbit_coupling_included": false, "bare_ionisation_energy_eV": 8.0, "bare_electron_affinity_eV": 0.73}, "film": {"formula": "SnO2", "space_group": "P4_2/mnm", "lattice_lengths_A": [4.752, 4.752, 3.205], "face": "(100)", "cells_in_the_ending": 1, "outer_planes_before_relaxing": "O, Sn at 0.9 Å, O at 1.8 Å, O at 2.4 Å", "hse06_gap_eV": 2.85, "spin_orbit_coupling_included": true, "bare_ionisation_energy_eV": 9.12, "bare_electron_affinity_eV": 6.26}, "fit": "3 cells of SnO₂(100) on 1 of MgAl₂O₄(110), with [01-1] along [1-10], in 46.0 Å² and 170 atoms; the film is strained by +2.7% and −2.1% in the plane and −0.2% along its normal", "values": {"valence_offset_eV": -0.64, "conduction_offset_eV": -5.06, "work_of_separation_J_per_m2": 2.06, "shortest_distance_across_A": 1.84, "interface_dipole_eV": 0.47, "alignment": "staggered (type II), with the lower conduction edge in SnO₂ and the higher valence edge in MgAl₂O₄"}, "standard_errors": {}, "definitions": {"valence_offset_eV": "The film's valence edge less the substrate's.", "conduction_offset_eV": "The film's conduction edge less the substrate's.", "work_of_separation_J_per_m2": "The energy to part the interface into two relaxed slabs, with the film still strained.", "shortest_distance_across_A": "The shortest distance between an atom of the substrate and one of the film.", "interface_dipole_eV": "How far joining raises the film's levels against the substrate's, from where a common vacuum level puts them."}, "search": ["the learned potential PET-MAD, with D3's dispersion, relaxed 32 placings, and has a work of separation of 2.11 J/m² for this one", "MgAl₂O₄ ends, before relaxing and in one cell of its face, in AlO, O at 0.3 Å, Mg₂Al₂O₄ at 1.6 Å, Al₂O₂ at 2.9 Å", "SnO₂ ends, before relaxing and in one cell of its face, in O, Sn at 0.9 Å, O at 1.8 Å, O at 2.4 Å"], "other_endings": [], "bonding": "shortest distance across 1.84 Å (O–Al, the film's atom first); contacts within 1.17 times their covalent radii and 0.7 Å of both atoms' shortest: O–Al 2.2 per nm² at 1.84 Å, Sn–O 4.4 per nm² at 1.98–2.08 Å, O–Mg 2.2 per nm² at 2.03 Å", "structure": {"cell_A": [[5.7, 0.0, 0.0], [0.0, 8.062, 0.0], [0.0, 0.0, 53.76]], "symbols": "O Al O Mg Mg Al Al O O O O O O Al Al O O Mg Mg Al Al O O O O O O Al Al O O Mg Mg Al Al O O O O O O Al Al O O Mg Mg Al Al O O O O O O Al Al O O Mg Mg Al Al O O O O O O Al Al O O Mg Mg Al Al O O O O O O Al Al O O Mg Mg Al Al O O O O O Al O O Sn O O Sn O O Sn O O Sn O O Sn O O Sn O O Sn O O Sn O O Sn O O Sn O O Sn O O Sn O O Sn O O Sn O O Sn O O Sn O O Sn O O Sn O O Sn O O Sn O O Sn O O Sn O O Sn O O Sn O", "substrate_atoms": 98, "positions_from_the_learned_potential_A": [[3.7, 4.55, 7.3], [3.01, 3.0, 7.63], [2.93, 1.2, 7.5], [2.95, 5.98, 8.5], [5.48, 4.13, 8.55], [1.57, 0.89, 8.78], [4.17, 0.88, 8.92], [4.21, 2.74, 8.96], [4.38, 7.2, 8.81], [1.48, 2.97, 8.56], [1.4, 7.17, 8.71], [2.78, 1.15, 10.12], [0.07, 0.91, 9.84], [0.06, 6.99, 9.99], [2.87, 3.04, 10.26], [2.86, 4.9, 10.24], [0.0, 5.12, 10.22], [0.01, 1.99, 11.5], [2.85, 7.97, 11.6], [4.29, 5.06, 11.54], [1.42, 5.05, 11.52], [1.26, 6.92, 11.53], [1.56, 3.14, 11.56], [4.46, 6.94, 11.55], [4.14, 3.13, 11.61], [5.7, 5.15, 12.81], [2.85, 4.93, 12.81], [2.85, 3.02, 12.97], [5.7, 7.05, 12.97], [0.0, 0.9, 13.12], [2.85, 1.12, 13.12], [2.85, 6.05, 14.39], [5.7, 4.03, 14.39], [1.43, 1.01, 14.39], [4.28, 1.01, 14.39], [4.12, 2.91, 14.39], [4.43, 7.16, 14.39], [1.58, 2.91, 14.39], [1.27, 7.16, 14.39], [2.85, 1.12, 15.66], [5.7, 0.9, 15.66], [0.0, 7.05, 15.82], [2.85, 3.02, 15.82], [2.85, 4.93, 15.97], [5.7, 5.15, 15.97], [5.7, 2.02, 17.24], [2.85, 0.0, 17.24], [4.28, 5.04, 17.24], [1.43, 5.04, 17.24], [1.27, 6.95, 17.24], [1.58, 3.13, 17.24], [4.43, 6.95, 17.24], [4.12, 3.13, 17.24], [0.0, 5.15, 18.51], [2.85, 4.93, 18.51], [2.85, 3.02, 18.67], [0.0, 7.05, 18.67], [5.7, 0.9, 18.82], [2.85, 1.12, 18.82], [2.85, 6.05, 20.09], [0.0, 4.03, 20.09], [1.43, 1.01, 20.09], [4.28, 1.01, 20.09], [4.12, 2.91, 20.09], [4.43, 7.16, 20.09], [1.58, 2.91, 20.09], [1.27, 7.16, 20.09], [2.85, 1.12, 21.36], [0.0, 0.9, 21.36], [0.0, 7.05, 21.52], [2.85, 3.02, 21.52], [2.85, 4.93, 21.67], [0.0, 5.15, 21.67], [0.0, 2.03, 22.95], [2.84, 7.99, 22.92], [4.28, 5.05, 22.96], [1.42, 5.05, 22.96], [1.25, 6.93, 22.92], [1.58, 3.14, 22.87], [4.44, 6.93, 22.93], [4.13, 3.15, 22.89], [0.0, 5.12, 24.27], [2.85, 4.92, 24.26], [2.87, 2.99, 24.25], [5.67, 7.03, 24.45], [5.63, 0.96, 24.56], [2.84, 1.1, 24.43], [2.78, 6.2, 25.83], [0.05, 4.0, 25.91], [1.38, 1.0, 25.68], [4.18, 0.93, 25.68], [4.13, 2.86, 25.66], [4.36, 7.21, 25.71], [1.58, 2.83, 25.54], [1.3, 7.29, 25.64], [2.93, 1.2, 27.11], [2.77, 3.05, 26.97], [1.32, 3.95, 27.62], [3.33, 1.17, 46.46], [4.76, 0.17, 45.45], [4.69, 2.13, 44.57], [3.68, 7.47, 43.92], [1.97, 0.21, 43.04], [0.28, 1.03, 42.13], [3.13, 1.03, 41.58], [4.81, 0.21, 40.67], [4.57, 2.05, 39.73], [3.62, 7.42, 39.24], [1.96, 0.21, 38.3], [0.3, 1.05, 37.36], [3.15, 1.05, 36.87], [4.81, 0.21, 35.93], [4.57, 2.05, 34.98], [3.62, 7.42, 34.5], [1.96, 0.21, 33.56], [0.33, 1.05, 32.59], [3.18, 1.04, 32.12], [4.86, 0.24, 31.15], [4.6, 2.08, 30.2], [3.66, 7.52, 29.74], [1.95, 0.16, 28.63], [0.37, 1.16, 27.53], [5.23, 6.55, 46.46], [0.96, 5.54, 45.45], [0.89, 7.51, 44.57], [5.58, 4.78, 43.92], [3.87, 5.58, 43.04], [2.18, 6.4, 42.13], [5.03, 6.41, 41.58], [1.01, 5.58, 40.67], [0.77, 7.42, 39.73], [5.52, 4.74, 39.24], [3.86, 5.58, 38.3], [2.2, 6.42, 37.36], [5.05, 6.42, 36.87], [1.01, 5.58, 35.93], [0.77, 7.42, 34.98], [5.52, 4.74, 34.5], [3.86, 5.58, 33.56], [2.19, 6.43, 32.62], [5.03, 6.44, 32.1], [0.99, 5.59, 31.23], [0.78, 7.41, 30.15], [5.49, 4.77, 29.82], [3.82, 5.6, 29.04], [2.5, 6.42, 27.81], [1.43, 3.86, 46.46], [2.86, 2.85, 45.45], [2.79, 4.82, 44.57], [1.78, 2.09, 43.92], [0.07, 2.9, 43.04], [4.08, 3.72, 42.13], [1.23, 3.72, 41.58], [2.91, 2.9, 40.67], [2.67, 4.74, 39.73], [1.72, 2.05, 39.24], [0.06, 2.89, 38.3], [4.1, 3.74, 37.36], [1.25, 3.74, 36.87], [2.91, 2.9, 35.93], [2.67, 4.74, 34.98], [1.72, 2.05, 34.5], [0.06, 2.89, 33.56], [4.09, 3.73, 32.61], [1.22, 3.7, 32.11], [2.89, 2.85, 31.2], [2.63, 4.72, 30.34], [1.78, 1.99, 29.7], [0.12, 2.9, 28.8], [4.13, 3.93, 27.86]], "relaxed_positions_A": [[3.7, 4.55, 7.3], [3.01, 3.0, 7.63], [2.93, 1.2, 7.5], [2.95, 5.98, 8.5], [5.48, 4.13, 8.55], [1.57, 0.89, 8.78], [4.17, 0.88, 8.92], [4.21, 2.74, 8.96], [4.38, 7.2, 8.81], [1.48, 2.97, 8.56], [1.4, 7.17, 8.71], [2.78, 1.15, 10.12], [0.07, 0.91, 9.84], [0.06, 6.99, 9.99], [2.87, 3.04, 10.26], [2.86, 4.9, 10.24], [0.0, 5.12, 10.22], [0.01, 1.99, 11.5], [2.85, 7.97, 11.6], [4.29, 5.06, 11.54], [1.42, 5.05, 11.52], [1.26, 6.92, 11.53], [1.56, 3.14, 11.56], [4.46, 6.94, 11.55], [4.14, 3.13, 11.61], [5.7, 5.15, 12.81], [2.85, 4.93, 12.81], [2.85, 3.02, 12.97], [5.7, 7.05, 12.97], [0.0, 0.9, 13.12], [2.85, 1.12, 13.12], [2.85, 6.05, 14.39], [5.7, 4.03, 14.39], [1.43, 1.01, 14.39], [4.28, 1.01, 14.39], [4.12, 2.91, 14.39], [4.43, 7.16, 14.39], [1.58, 2.91, 14.39], [1.27, 7.16, 14.39], [2.85, 1.12, 15.66], [5.7, 0.9, 15.66], [0.0, 7.05, 15.82], [2.85, 3.02, 15.82], [2.85, 4.93, 15.97], [5.7, 5.15, 15.97], [5.7, 2.02, 17.24], [2.85, 0.0, 17.24], [4.28, 5.04, 17.24], [1.43, 5.04, 17.24], [1.27, 6.95, 17.24], [1.58, 3.13, 17.24], [4.43, 6.95, 17.24], [4.12, 3.13, 17.24], [0.0, 5.15, 18.51], [2.85, 4.93, 18.51], [2.85, 3.02, 18.67], [0.0, 7.05, 18.67], [5.7, 0.9, 18.82], [2.85, 1.12, 18.82], [2.85, 6.05, 20.09], [0.0, 4.03, 20.09], [1.43, 1.01, 20.09], [4.28, 1.01, 20.09], [4.12, 2.91, 20.09], [4.43, 7.16, 20.09], [1.58, 2.91, 20.09], [1.27, 7.16, 20.09], [2.85, 1.12, 21.36], [0.0, 0.9, 21.36], [0.0, 7.05, 21.52], [2.85, 3.02, 21.52], [2.85, 4.93, 21.67], [0.0, 5.15, 21.67], [0.01, 2.02, 22.94], [2.84, 8.0, 22.91], [4.28, 5.05, 22.96], [1.42, 5.05, 22.96], [1.25, 6.93, 22.94], [1.58, 3.14, 22.9], [4.44, 6.93, 22.95], [4.14, 3.14, 22.91], [0.0, 5.12, 24.28], [2.85, 4.92, 24.27], [2.88, 3.0, 24.26], [5.67, 7.02, 24.46], [5.64, 0.96, 24.57], [2.85, 1.1, 24.44], [2.78, 6.19, 25.84], [0.05, 3.99, 25.89], [1.4, 0.99, 25.66], [4.19, 0.92, 25.7], [4.12, 2.86, 25.7], [4.37, 7.21, 25.74], [1.59, 2.83, 25.56], [1.3, 7.29, 25.67], [2.91, 1.19, 27.13], [2.76, 3.04, 27.0], [1.3, 3.94, 27.64], [3.32, 1.18, 46.48], [4.75, 0.17, 45.47], [4.68, 2.14, 44.6], [3.67, 7.48, 43.94], [1.95, 0.22, 43.06], [0.26, 1.04, 42.15], [3.12, 1.04, 41.61], [4.8, 0.22, 40.69], [4.56, 2.06, 39.75], [3.61, 7.43, 39.26], [1.95, 0.21, 38.32], [0.28, 1.06, 37.38], [3.13, 1.06, 36.89], [4.8, 0.22, 35.95], [4.56, 2.06, 35.0], [3.61, 7.43, 34.52], [1.95, 0.21, 33.58], [0.3, 1.05, 32.63], [3.16, 1.04, 32.16], [4.84, 0.25, 31.17], [4.6, 2.1, 30.25], [3.65, 7.52, 29.76], [1.92, 0.16, 28.65], [0.34, 1.16, 27.6], [5.22, 6.55, 46.48], [0.95, 5.55, 45.47], [0.88, 7.52, 44.6], [5.57, 4.79, 43.94], [3.85, 5.59, 43.06], [2.16, 6.41, 42.15], [5.02, 6.42, 41.61], [1.0, 5.59, 40.69], [0.76, 7.43, 39.75], [5.51, 4.74, 39.26], [3.85, 5.59, 38.32], [2.18, 6.43, 37.38], [5.03, 6.43, 36.89], [1.0, 5.59, 35.95], [0.76, 7.43, 35.0], [5.51, 4.74, 34.52], [3.85, 5.59, 33.58], [2.16, 6.42, 32.66], [5.02, 6.45, 32.14], [0.97, 5.6, 31.24], [0.78, 7.42, 30.18], [5.49, 4.79, 29.84], [3.81, 5.6, 29.05], [2.47, 6.41, 27.83], [1.42, 3.87, 46.48], [2.85, 2.86, 45.47], [2.78, 4.83, 44.6], [1.77, 2.1, 43.94], [0.05, 2.9, 43.06], [4.06, 3.72, 42.15], [1.22, 3.73, 41.61], [2.9, 2.9, 40.69], [2.66, 4.74, 39.75], [1.71, 2.06, 39.26], [0.05, 2.9, 38.32], [4.08, 3.74, 37.38], [1.23, 3.74, 36.89], [2.9, 2.9, 35.95], [2.66, 4.74, 35.0], [1.71, 2.06, 34.52], [0.05, 2.9, 33.58], [4.06, 3.73, 32.65], [1.2, 3.71, 32.14], [2.88, 2.85, 31.22], [2.64, 4.74, 30.39], [1.77, 2.0, 29.73], [0.1, 2.9, 28.82], [4.08, 3.9, 27.94]], "largest_force_eV_per_A": 0.059}, "notes_on_the_results": {"warnings": ["The interface has rearranged, moving an atom of O in MgAl₂O₄ by 1.9 Å. The work includes that, and another search could end elsewhere."]}, "run_times": ["structure search with the learned potential PET-MAD and D3 (170 atoms): 671 s on 16 vCPUs (AMD EPYC).", "r²SCAN+rVV10 potentials and edges of a bulk crystal in our DFT code, 2 runs (6 to 14 atoms): 4 to 6 s each on 16 vCPUs (AMD EPYC, Intel Xeon).", "HSE06 band edges of a bulk crystal in our DFT code, 2 runs (6 to 14 atoms): 5 to 11 s each on 16 vCPUs (AMD EPYC, Intel Xeon).", "r²SCAN+rVV10 relaxation of a slab in our DFT code, 3 runs (72 to 170 atoms): 42 to 402 s each on 16 vCPUs (AMD EPYC, Intel Xeon).", "r²SCAN+rVV10 single point of a slab in our DFT code, 3 runs (72 to 170 atoms): 38 to 291 s each on 16 vCPUs (AMD EPYC)."]}